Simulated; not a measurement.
{"formula": "Lu7YO12", "space_group": "I2_12_12_1", "property": "phonon spectrum", "method": {"name": "harmonic phonons by finite displacements in r²SCAN", "program": "The DFT code for the forces and phonopy 4.13 for the interpolation, with our own scripts for the force constants and sums", "known_error": "In our tests of r²SCAN on insulators without moments, the highest optical frequency at Γ, without any longitudinal shift, was typically 1.3% from the measured one (91 crystals) and the entropy at 298 K 1.2% (62), with nine in ten within about 6 and 4%, but one soft polar mode was 30% too low."}, "notes": ["The force constants are from frozen waves at 5 distinct wavevectors, on a superlattice that is at least 17 Å across.", "The LO–TO splitting is from Born charges and ε∞ found by perturbation theory with r²SCAN.", "The optical frequencies at Γ are without the shift of the longitudinal modes.", "The sums over the modes are given whether or not the crystal survives to each temperature, and leave out anharmonicity and thermal expansion.", "An instability between the calculated wavevectors could be missed, as could a weak one to a uniform strain.", "The Debye temperature is that of a Debye spectrum with the same mean frequency, and can lie far from the usual one, which rests on the sound waves.", "The dispersion's lines are in the reciprocal axes of the conventional cell, and run from Γ up to the wave that doubles the primitive cell. A point with * is interpolated, which is least sure for the lowest branches, and can make a real mode imaginary. At ζ = 0 the longitudinal modes have their shift for that direction. Only the lowest and the highest modes are listed, and … stands for the rest.", "Wavevectors q are in the reciprocal axes of the conventional cell.", "The remaining notes are on the crystal's structure and ground state.", "The gap in r²SCAN is typically 20 to 30% too narrow, by our tests."], "values": {"has_imaginary_modes": false, "highest_frequency_cm-1": 625, "optical_frequencies_at_gamma_cm-1": [84, 88, 90, 92, 96, 98, 98, 99, 103, 103, 105, 105, 112, 114, 116, 120, 124, 126, 128, 131, 132, 133, 135, 138, 144, 144, 145, 148, 155, 166, 174, 174, 175, 177, 177, 177, 179, 189, 192, 204, 207, 214, 234, 238, 238, 284, 288, 291, 314, 315, 318, 321, 322, 325, 325, 330, 333, 334, 336, 336, 339, 340, 344, 360, 361, 362, 362, 364, 364, 365, 367, 370, 371, 371, 372, 388, 392, 392, 394, 399, 401, 404, 413, 414, 416, 425, 426, 429, 444, 449, 451, 451, 456, 475, 480, 480, 490, 490, 491, 506, 509, 510, 524, 538, 541, 544, 568, 569, 571, 584, 590, 591, 599, 602, 610, 613, 613], "highest_longitudinal_frequency_at_gamma_cm-1": 618, "frequencies_at_zone_boundary_cm-1": {"q = (1/2, 0, 1/2)": [55, 58, 66, 69, 80, 81, 92, 93, 93, 96, 98, 103, 104, 105, 109, 110, 116, 117, 119, 120, 120, 121, 124, 127, 128, 133, 134, 139, 140, 145, 146, 155, 158, 164, 173, 174, 180, 183, 191, 192, 194, 197, 206, 215, 220, 221, 232, 236, 288, 295, 301, 302, 306, 308, 312, 315, 317, 318, 327, 330, 332, 334, 335, 336, 345, 346, 352, 354, 361, 362, 368, 369, 373, 374, 384, 386, 389, 390, 391, 393, 399, 399, 406, 409, 411, 413, 421, 421, 422, 423, 430, 431, 454, 455, 472, 472, 483, 486, 490, 491, 500, 500, 503, 505, 529, 532, 541, 544, 565, 566, 576, 577, 588, 590, 592, 595, 611, 613, 617, 620], "q = (1/2, 1/2, 0)": [56, 56, 67, 67, 80, 81, 93, 93, 94, 98, 99, 102, 103, 106, 107, 108, 116, 117, 118, 119, 123, 124, 127, 128, 128, 130, 130, 131, 146, 146, 151, 153, 163, 165, 166, 174, 177, 184, 189, 189, 197, 199, 209, 211, 221, 224, 230, 233, 286, 286, 301, 305, 307, 309, 312, 313, 318, 319, 328, 330, 332, 332, 336, 336, 346, 347, 357, 358, 361, 362, 368, 369, 372, 373, 383, 385, 386, 387, 392, 393, 401, 404, 407, 407, 412, 412, 417, 420, 422, 422, 430, 432, 455, 456, 472, 474, 483, 484, 488, 491, 501, 502, 503, 505, 531, 532, 541, 542, 565, 566, 578, 578, 588, 589, 592, 595, 613, 613, 616, 617], "q = (0, 1/2, 1/2)": [56, 56, 67, 68, 81, 82, 92, 93, 93, 94, 98, 99, 104, 106, 109, 110, 116, 117, 120, 120, 123, 124, 125, 126, 126, 133, 137, 138, 141, 141, 147, 151, 158, 166, 175, 176, 181, 182, 187, 189, 195, 197, 204, 217, 221, 223, 231, 233, 286, 294, 301, 304, 307, 309, 313, 314, 315, 318, 325, 325, 330, 333, 339, 339, 347, 348, 355, 358, 360, 363, 368, 369, 371, 373, 381, 384, 388, 389, 392, 394, 399, 402, 404, 407, 411, 413, 418, 422, 425, 425, 431, 432, 454, 455, 472, 474, 483, 484, 488, 489, 501, 501, 504, 505, 531, 532, 542, 544, 563, 565, 577, 579, 587, 591, 591, 592, 612, 614, 617, 617], "q = (0, 0, 1)": [77, 77, 77, 79, 79, 84, 85, 86, 87, 91, 93, 96, 96, 97, 97, 106, 107, 108, 112, 112, 127, 127, 128, 134, 137, 139, 140, 145, 146, 151, 155, 160, 161, 167, 168, 170, 172, 186, 187, 188, 191, 192, 203, 213, 213, 228, 230, 235, 278, 281, 292, 295, 295, 301, 303, 308, 311, 320, 326, 328, 329, 336, 338, 342, 342, 346, 350, 351, 353, 357, 373, 374, 377, 383, 383, 385, 385, 386, 388, 397, 403, 407, 408, 410, 412, 414, 421, 422, 425, 436, 436, 437, 439, 440, 470, 474, 488, 490, 492, 498, 500, 502, 502, 508, 521, 525, 527, 574, 577, 578, 579, 581, 582, 582, 588, 591, 595, 620, 620, 625]}, "dispersion_cm-1": {"(ζ, 0, 0)": {"ζ = 0": [0, 0, 0, 84, 88, 90, 92, 96, 98, 98, 99, 103, 103, 105, 105, 112, 114, "…", 602, 610, 613, 613, 617], "ζ = 1/2*": [46, 47, 80, 81, 83, 88, 88, 91, 93, 93, 96, 98, 98, 101, 105, 108, "…", 599, 603, 617, 618, 619], "ζ = 1": [77, 77, 77, 79, 79, 84, 85, 86, 87, 91, 93, 96, 96, 97, 97, "…", 591, 595, 620, 621, 625]}, "(0, ζ, 0)": {"ζ = 0": [0, 0, 0, 84, 88, 90, 92, 96, 98, 98, 99, 103, 103, 105, 105, 112, 114, "…", 602, 610, 613, 613, 614], "ζ = 1/2*": [46, 47, 80, 81, 84, 86, 88, 91, 93, 94, 96, 99, 99, 103, 104, "…", 599, 606, 615, 617, 620], "ζ = 1": [77, 77, 77, 79, 79, 84, 85, 86, 87, 91, 93, 96, 96, 97, 97, "…", 591, 595, 620, 621, 625]}, "(0, 0, ζ)": {"ζ = 0": [0, 0, 0, 84, 88, 90, 92, 96, 98, 98, 99, 103, 103, 105, 105, 112, 114, "…", 602, 610, 612, 613, 618], "ζ = 1/2*": [46, 47, 80, 83, 83, 87, 87, 88, 93, 95, 97, 98, 100, 103, 104, "…", 598, 607, 614, 619, 622], "ζ = 1": [77, 77, 77, 79, 79, 84, 85, 86, 87, 91, 93, 96, 96, 97, 97, "…", 591, 595, 620, 621, 625]}}, "density_of_states": {"bin_width_cm-1": 40, "percent_of_modes": [0, 4, 12, 11, 8, 5, 0, 7, 9, 11, 9, 4, 6, 4, 6, 3]}, "mean_frequency_cm-1": 314, "mean_frequency_by_element_cm-1": {"Lu": 142, "Y": 209, "O": 423}, "debye_temperature_of_the_mean_frequency_K": 602, "widest_gap_cm-1": 39, "branch_groups": [{"branches": 48, "range_cm-1": [0, 239], "kinetic_energy_percent": {"Lu": 84, "Y": 11}}, {"branches": 56, "range_cm-1": [278, 510], "kinetic_energy_percent": {"O": 97}}, {"branches": 16, "range_cm-1": [521, 625], "kinetic_energy_percent": {"O": 97}}], "zero_point_energy_meV_per_atom": 58.4, "vibrational_free_energy_meV_per_atom": {"50 K": 58, "100 K": 56, "200 K": 46, "298 K": 27, "600 K": -67, "1000 K": -249}, "vibrational_entropy_J_per_K_mol_atoms": {"50 K": 1.6, "100 K": 5.8, "200 K": 14.5, "298 K": 21.8, "600 K": 37.3, "1000 K": 49.5}, "isochoric_heat_capacity_J_per_K_mol_atoms": {"50 K": 3.6, "100 K": 8.8, "200 K": 16.4, "298 K": 20.1, "600 K": 23.5, "1000 K": 24.4}, "isochoric_specific_heat_at_298_K_J_per_g_K": 0.267, "mean_on_site_force_constant_N_per_m": {"Lu": 258, "Y": 268, "O": 180}, "rms_displacement_along_one_axis_at_298_K_Å": {"Lu": 0.061, "Y": 0.061, "O": 0.072}, "rms_displacement_along_one_axis_at_0_K_Å": {"Lu": 0.029, "Y": 0.033, "O": 0.053}, "rms_displacement_by_axis_at_298_K_Å": {"Lu": {"a": 0.061, "b": 0.061, "c": 0.061}, "Y": {"a": 0.061, "b": 0.061, "c": 0.06}, "O": {"a": 0.072, "b": 0.072, "c": 0.072}}}, "structure": {"cell": {"a": 10.386, "b": 10.392, "c": 10.393}, "sites": [["Lu", "4a", 0.2159, 0, 0.25], ["Lu", "4a", 0.718, 0, 0.25], ["Lu", "4b", 0.25, 0.2831, 0], ["Lu", "4b", 0.25, 0.7843, 0], ["Lu", "4c", 0, 0.25, 0.2169], ["Lu", "8d", 0.0008, 0.4998, 0.4985], ["Y", "4c", 0, 0.25, 0.7176], ["O", "8d", 0.0972, 0.1418, 0.3698], ["O", "8d", 0.0993, 0.3604, 0.8722], ["O", "8d", 0.1296, 0.4019, 0.1426], ["O", "8d", 0.1312, 0.0945, 0.6393], ["O", "8d", 0.1413, 0.1302, 0.0976], ["O", "8d", 0.1431, 0.3704, 0.5971]], "relaxed_in": "r²SCAN", "starting_structure": "a guess, made by putting other elements into another crystal's structure, and relaxing or resizing it with learned potentials"}, "ground_state": {"method": "r²SCAN", "program": "dft", "energy_above_hull_meV_per_atom": 2, "magnetic_order": "none"}, "notes_on_the_results": {"notes": ["The zone's boundary is listed only where a wave doubles the cell. The softest mode there has 91% of its kinetic energy on Lu. Lu moves furthest."]}, "run_times": {"this_property": ["r²SCAN single point (40 atoms, 32 k-points): 1.8 min on 4 vCPUs (Intel Xeon).", "r²SCAN single point, 275 runs: from 15 s (40 atoms, 32 k-points) to 3.2 min (80 atoms, 16 k-points) on 16 vCPUs, summing to 4.6 h.", "r²SCAN DFPT permittivity and Born charges with their ground state (40 atoms, 3×3×3 k-mesh, further k-points of its own for the field's response): 1.8 min on 16 vCPUs (Intel Xeon).", "phonopy, phonon spectrum and thermal properties from given force constants (40 atoms): 23 s on 4 vCPUs (Intel Xeon).", "phonopy, phonon density of states from given force constants (40 atoms): 4 s on 4 vCPUs (Intel Xeon).", "phonopy, phonon dispersion from given force constants (40 atoms): 2 s on 4 vCPUs (Intel Xeon).", "Together these used 74 vCPU-hours."]}}